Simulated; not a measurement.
{"material": "Fm-3m SrO(100) on Fm-3m Be₂C(111)", "family": "junctions of semiconductors and insulators", "design": {"substrate": "Be2C", "film": "SrO", "fit": 1}, "method": "One abrupt interface between two stoichiometric slabs in vacuum, at 0 K, with the film strained to the substrate. Each crystal was relaxed beforehand in r²SCAN+rVV10 in VASP. The learned potential PET-MAD ranked its faces and endings, and with D3 chose the arrangement, and but for a ferromagnet set the film's thinning and inner displacements and each slab's far face, which DFT holds as they are. r²SCAN+rVV10 in our DFT code (PAW, 480 eV, dipole correction) relaxed up to 6 Å on each side of the interface, and the same atoms of each slab alone, for up to three pairs of endings. The values are those of the pair with the highest work of separation less what its two cuts cost in the potential. Band edges are those of the unstrained bulk crystals in HSE06, plus any spin–orbit shift from r²SCAN in VASP, lined up by the atoms' potentials in each slab's middle, and followed to the interface along any field there.", "check_against_measurements": {"summary": "The valence offsets were compared with published measurements on 103 pairs, whatever face was measured, and the conduction offsets on 40, many of them derived from measured gaps. They were 0.91 and 0.93 eV off (root mean square). Half of the valence offsets were within 0.38 eV, but 19 missed by over 1 eV, and the worst by 3.9 eV. Sorted afterwards, those with a face that is said to be made neutral by a partly filled plane, or with a warning of a field, did no better than predicting no change, and those with a gap of over 6 eV were about 1.2 eV off. The work and the dipole are unchecked. About a fifth of the library was added after this comparison: most of its magnets, ordered alloys and semimetals, every crystal of over 24 atoms, and those with Pr, Nd or a noble gas.", "properties": {"valence offset": {"bar": "missed, with a mean error in a change of 0.92 eV, against a bar of 0.35 and 1.76 for predicting no change", "least_change_taken_as_resolved": "0.95 eV"}, "conduction offset": {"bar": "missed, with a mean error in a change of 0.70 eV, against a bar of 0.35 and 1.42 for predicting no change", "least_change_taken_as_resolved": "0.95 eV"}}}, "known_limit": "Our DFT code often warns that a k-mesh, which is shifted off Γ, lacks the crystal's symmetry. For 107 bulk crystals with that warning, the HSE06 gaps were within 0.1 eV of VASP's. Its effect on the slabs is untested.", "warnings": ["Nothing tests whether the two crystals would react, or whether this interface could be grown. Other faces, endings or oxygen contents can give very different values."], "caution": "Some of these results are doubtful; see the notes after them.", "substrate": {"formula": "Be2C", "space_group": "Fm-3m", "lattice_lengths_A": [4.325, 4.325, 4.325], "face": "(111)", "cells_in_the_ending": 1, "outer_planes_before_relaxing": "Be, C at 0.6 Å, Be at 1.2 Å, Be at 2.5 Å", "hse06_gap_eV": 1.91, "spin_orbit_coupling_included": false, "bare_ionisation_energy_eV": 3.89, "bare_electron_affinity_eV": 1.98}, "film": {"formula": "SrO", "space_group": "Fm-3m", "lattice_lengths_A": [5.149, 5.149, 5.149], "face": "(100)", "cells_in_the_ending": 1, "outer_planes_before_relaxing": "SrO, SrO at 2.6 Å", "hse06_gap_eV": 4.77, "spin_orbit_coupling_included": true, "bare_ionisation_energy_eV": 4.89, "bare_electron_affinity_eV": 0.11}, "fit": "3 cells of SrO(100) on 5 of Be₂C(111), with [001] along [1-21], in 40.5 Å² and 162 atoms; the film is strained by +2.9% and −1.0% in the plane and −0.2% along its normal", "values": {"valence_offset_eV": -3.68, "conduction_offset_eV": -0.82, "work_of_separation_J_per_m2": 1.01, "shortest_distance_across_A": 1.63, "interface_dipole_eV": -2.69, "alignment": "staggered (type II), with the lower conduction edge in SrO and the higher valence edge in Be₂C"}, "standard_errors": {}, "definitions": {"valence_offset_eV": "The film's valence edge less the substrate's.", "conduction_offset_eV": "The film's conduction edge less the substrate's.", "work_of_separation_J_per_m2": "The energy to part the interface into two relaxed slabs, with the film still strained.", "shortest_distance_across_A": "The shortest distance between an atom of the substrate and one of the film.", "interface_dipole_eV": "How far joining raises the film's levels against the substrate's, from where a common vacuum level puts them."}, "search": ["the learned potential PET-MAD, with D3's dispersion, relaxed 32 placings, and has a work of separation of 1.23 J/m² for this one", "Be₂C ends, before relaxing and in one cell of its face, in Be, C at 0.6 Å, Be at 1.2 Å, Be at 2.5 Å", "SrO ends, before relaxing and in one cell of its face, in SrO, SrO at 2.6 Å"], "other_endings": [], "bonding": "shortest distance across 1.63 Å (O–Be, the film's atom first); contacts within 1.17 times their covalent radii and 0.7 Å of both atoms' shortest: O–Be 4.9 per nm² at 1.63–1.66 Å, Sr–Be 12.3 per nm² at 2.65–3.38 Å, Sr–C 4.9 per nm² at 2.93–2.97 Å", "structure": {"cell_A": [[0.0, 5.297, 0.0], [-7.646, -2.649, 0.0], [0.0, 0.0, 50.4]], "symbols": "Be C Be Be C Be Be C Be Be C Be Be C Be Be C Be Be C Be Be C Be Be C Be Be C Be Be C Be Be C Be Be C Be Be C Be Be C Be Be C Be Be C Be Be C Be Be C Be Be C Be Be C Be Be C Be Be C Be Be C Be Be C Be Be C Be Be C Be Be C Be Be C Be Be C Be Be C Be Be C Be Be C Be Be C Be Be C Be Be C Be Be C Be Be C Be Be C Be Be C Be Sr O Sr O Sr O Sr O Sr O Sr O Sr O Sr O Sr O Sr O Sr O Sr O Sr O Sr O Sr O Sr O Sr O Sr O Sr O Sr O Sr O", "substrate_atoms": 120, "positions_from_the_learned_potential_A": [[-4.59, 0.88, 7.16], [-6.12, 1.77, 7.63], [-3.06, 0.0, 8.25], [-6.12, 1.77, 9.51], [-6.12, 0.0, 10.15], [-4.59, 0.88, 10.75], [-6.12, -0.0, 12.0], [-4.59, 0.88, 12.62], [-6.12, 1.77, 13.24], [-4.59, 0.88, 14.49], [-6.12, 1.77, 15.12], [-6.12, -0.0, 15.74], [-6.12, 1.77, 16.99], [-6.12, -0.0, 17.61], [-4.59, 0.88, 18.24], [-6.12, -0.0, 19.49], [-4.59, 0.88, 20.11], [-6.12, 1.77, 20.74], [-4.6, 0.9, 21.99], [-6.11, 1.78, 22.61], [-6.11, 0.05, 23.28], [-6.02, 1.8, 24.7], [-6.21, 0.02, 25.18], [-4.08, 1.14, 26.15], [-1.53, 0.88, 7.16], [-3.06, 1.77, 7.63], [-7.64, -2.65, 8.25], [-3.06, 1.77, 9.51], [-3.06, 0.0, 10.15], [-1.53, 0.88, 10.75], [-3.06, 0.0, 12.0], [-1.53, 0.88, 12.62], [-3.06, 1.77, 13.24], [-1.53, 0.88, 14.49], [-3.06, 1.77, 15.12], [-3.06, 0.0, 15.74], [-3.06, 1.77, 16.99], [-3.06, -0.0, 17.61], [-1.53, 0.88, 18.24], [-3.06, -0.0, 19.49], [-1.53, 0.88, 20.11], [-3.06, 1.77, 20.74], [-1.52, 0.86, 21.97], [-3.07, 1.76, 22.57], [-3.09, -0.03, 23.21], [-3.12, 1.73, 24.38], [-3.02, -0.0, 25.1], [-1.54, 0.87, 25.26], [-3.06, 3.53, 7.16], [-4.59, -0.88, 7.63], [-1.53, 2.65, 8.25], [-4.59, -0.88, 9.51], [-4.59, 2.65, 10.15], [-3.06, 3.53, 10.75], [-4.59, 2.65, 12.0], [-3.06, 3.53, 12.62], [-4.59, -0.88, 13.24], [-3.06, 3.53, 14.49], [-4.59, -0.88, 15.12], [-4.59, 2.65, 15.74], [-4.59, -0.88, 16.99], [-4.59, 2.65, 17.61], [-3.06, 3.53, 18.24], [-4.59, 2.65, 19.49], [-3.06, 3.53, 20.11], [-4.59, -0.88, 20.74], [-3.08, 3.52, 21.98], [-4.6, -0.87, 22.61], [-4.62, 2.7, 23.28], [-4.69, -0.78, 24.68], [-4.52, 2.68, 25.19], [-3.02, 3.51, 25.3], [-6.12, -1.76, 7.16], [-7.64, -0.88, 7.63], [-4.59, 2.65, 8.25], [-7.64, -0.88, 9.51], [-7.65, -2.65, 10.15], [-6.12, -1.77, 10.75], [-0.0, 0.0, 12.0], [-6.12, -1.77, 12.62], [-7.65, -0.88, 13.24], [-6.12, -1.77, 14.49], [0.0, 1.77, 15.12], [-0.0, 0.0, 15.74], [0.0, 1.77, 16.99], [-0.0, 0.0, 17.61], [-6.12, -1.77, 18.24], [-0.0, 0.0, 19.49], [-6.12, -1.77, 20.11], [0.0, 1.77, 20.74], [-6.11, -1.75, 21.99], [-7.64, -0.89, 22.58], [-7.6, 2.63, 23.23], [-7.58, -0.91, 24.45], [-0.03, -0.01, 25.13], [-6.31, -1.57, 26.11], [-7.65, 0.88, 7.16], [-1.53, 4.42, 7.63], [-6.12, 0.0, 8.25], [-1.53, 4.42, 9.51], [-1.53, 2.65, 10.15], [-7.65, 0.88, 10.75], [-1.53, 2.65, 12.0], [-0.0, 3.53, 12.62], [-1.53, 4.41, 13.24], [-0.0, 3.53, 14.49], [-1.53, 4.41, 15.12], [-1.53, 2.65, 15.74], [-1.53, 4.41, 16.99], [-1.53, 2.65, 17.61], [-0.0, 3.53, 18.24], [-1.53, 2.65, 19.49], [0.0, 3.53, 20.11], [-1.53, 4.41, 20.74], [-7.63, 0.88, 21.98], [-1.53, 4.41, 22.57], [-1.53, 2.61, 23.17], [-1.51, 4.39, 24.39], [-1.54, 2.62, 25.01], [-0.08, 3.52, 25.45], [-1.3, 1.14, 43.24], [-1.3, 3.77, 43.17], [-1.3, 3.79, 40.7], [-1.3, 1.13, 40.71], [-1.3, 1.14, 38.13], [-1.3, 3.79, 38.13], [-1.3, 3.79, 35.57], [-1.3, 1.14, 35.57], [-1.3, 1.14, 33.0], [-1.3, 3.79, 33.0], [-1.3, 3.79, 30.49], [-1.31, 1.13, 30.39], [-1.28, 1.17, 27.89], [-1.28, 3.77, 28.13], [-6.4, 1.14, 43.24], [-6.4, -1.52, 43.17], [-6.4, -1.51, 40.7], [-6.4, 1.13, 40.71], [-6.4, 1.14, 38.13], [-6.4, -1.51, 38.13], [-6.4, -1.51, 35.57], [-6.4, 1.14, 35.57], [-6.4, 1.14, 33.0], [-6.4, -1.51, 33.0], [-6.4, -1.51, 30.44], [-6.36, 1.13, 30.41], [-6.47, 1.17, 27.89], [-6.36, -1.57, 27.72], [-3.85, 3.78, 43.24], [-3.85, 1.13, 43.17], [-3.85, 1.14, 40.7], [-3.85, 3.78, 40.71], [-3.85, 3.79, 38.13], [-3.85, 1.14, 38.13], [-3.85, 1.14, 35.57], [-3.85, 3.79, 35.57], [-3.85, 3.79, 33.0], [-3.85, 1.14, 33.0], [-3.85, 1.14, 30.45], [-3.9, 3.78, 30.39], [-3.78, 3.82, 27.88], [-3.94, 1.12, 27.73]], "relaxed_positions_A": [[-4.59, 0.88, 7.16], [-6.12, 1.77, 7.63], [-3.06, 0.0, 8.25], [-6.12, 1.77, 9.51], [-6.12, 0.0, 10.15], [-4.59, 0.88, 10.75], [-6.12, 0.0, 12.0], [-4.59, 0.88, 12.62], [-6.12, 1.77, 13.24], [-4.59, 0.88, 14.49], [-6.12, 1.77, 15.12], [-6.12, 0.0, 15.74], [-6.12, 1.77, 16.99], [-6.12, 0.0, 17.61], [-4.59, 0.88, 18.24], [-6.12, 0.0, 19.49], [-4.59, 0.88, 20.11], [-6.12, 1.77, 20.74], [-4.6, 0.9, 21.99], [-6.1, 1.78, 22.63], [-6.1, 0.05, 23.28], [-6.01, 1.81, 24.72], [-6.19, 0.03, 25.2], [-4.15, 1.11, 26.15], [-1.53, 0.88, 7.16], [-3.06, 1.77, 7.63], [-7.64, -2.65, 8.25], [-3.06, 1.77, 9.51], [-3.06, 0.0, 10.15], [-1.53, 0.88, 10.75], [-3.06, 0.0, 12.0], [-1.53, 0.88, 12.62], [-3.06, 1.77, 13.24], [-1.53, 0.88, 14.49], [-3.06, 1.77, 15.12], [-3.06, 0.0, 15.74], [-3.06, 1.77, 16.99], [-3.06, 0.0, 17.61], [-1.53, 0.88, 18.24], [-3.06, 0.0, 19.49], [-1.53, 0.88, 20.11], [-3.06, 1.77, 20.74], [-1.52, 0.86, 21.98], [-3.07, 1.76, 22.59], [-3.1, -0.02, 23.21], [-3.12, 1.73, 24.42], [-3.02, -0.01, 25.12], [-1.52, 0.87, 25.3], [-3.06, 3.53, 7.16], [-4.59, -0.88, 7.63], [-1.53, 2.65, 8.25], [-4.59, -0.88, 9.51], [-4.59, 2.65, 10.15], [-3.06, 3.53, 10.75], [-4.59, 2.65, 12.0], [-3.06, 3.53, 12.62], [-4.59, -0.88, 13.24], [-3.06, 3.53, 14.49], [-4.59, -0.88, 15.12], [-4.59, 2.65, 15.74], [-4.59, -0.88, 16.99], [-4.59, 2.65, 17.61], [-3.06, 3.53, 18.24], [-4.59, 2.65, 19.49], [-3.06, 3.53, 20.11], [-4.59, -0.88, 20.74], [-3.08, 3.53, 21.98], [-4.6, -0.87, 22.63], [-4.61, 2.7, 23.28], [-4.67, -0.79, 24.7], [-4.51, 2.69, 25.23], [-2.99, 3.52, 25.36], [-6.12, -1.76, 7.16], [-7.64, -0.88, 7.63], [-4.59, 2.65, 8.25], [-7.64, -0.88, 9.51], [-7.65, -2.65, 10.15], [-6.12, -1.77, 10.75], [0.0, 0.0, 12.0], [-6.12, -1.77, 12.62], [-7.65, -0.88, 13.24], [-6.12, -1.77, 14.49], [0.0, 1.77, 15.12], [0.0, 0.0, 15.74], [0.0, 1.77, 16.99], [0.0, 0.0, 17.61], [-6.12, -1.77, 18.24], [0.0, 0.0, 19.49], [-6.12, -1.77, 20.11], [0.0, 1.77, 20.74], [-6.1, -1.75, 21.99], [-7.63, -0.89, 22.6], [-7.59, 2.63, 23.22], [-7.56, -0.93, 24.45], [-0.02, -0.01, 25.14], [-6.32, -1.59, 26.11], [-7.65, 0.88, 7.16], [-1.53, 4.42, 7.63], [-6.12, 0.0, 8.25], [-1.53, 4.42, 9.51], [-1.53, 2.65, 10.15], [-7.65, 0.88, 10.75], [-1.53, 2.65, 12.0], [0.0, 3.53, 12.62], [-1.53, 4.41, 13.24], [0.0, 3.53, 14.49], [-1.53, 4.41, 15.12], [-1.53, 2.65, 15.74], [-1.53, 4.41, 16.99], [-1.53, 2.65, 17.61], [0.0, 3.53, 18.24], [-1.53, 2.65, 19.49], [0.0, 3.53, 20.11], [-1.53, 4.41, 20.74], [-7.62, 0.88, 21.98], [-1.52, 4.41, 22.59], [-1.52, 2.61, 23.17], [-1.51, 4.4, 24.4], [-1.53, 2.61, 25.02], [-0.06, 3.51, 25.41], [-1.38, 1.12, 43.28], [-1.38, 3.76, 43.21], [-1.38, 3.77, 40.74], [-1.38, 1.12, 40.74], [-1.38, 1.12, 38.17], [-1.38, 3.77, 38.17], [-1.38, 3.77, 35.6], [-1.38, 1.12, 35.6], [-1.38, 1.12, 33.04], [-1.38, 3.77, 33.04], [-1.37, 3.77, 30.54], [-1.37, 1.12, 30.47], [-1.36, 1.14, 27.93], [-1.37, 3.75, 28.21], [-6.48, 1.12, 43.28], [-6.48, -1.54, 43.21], [-6.48, -1.53, 40.74], [-6.48, 1.12, 40.74], [-6.48, 1.12, 38.17], [-6.48, -1.53, 38.17], [-6.48, -1.53, 35.6], [-6.48, 1.12, 35.6], [-6.48, 1.12, 33.04], [-6.48, -1.53, 33.04], [-6.47, -1.53, 30.45], [-6.43, 1.11, 30.46], [-6.55, 1.15, 27.89], [-6.42, -1.58, 27.76], [-3.93, 3.77, 43.28], [-3.93, 1.11, 43.21], [-3.93, 1.12, 40.74], [-3.93, 3.76, 40.74], [-3.93, 3.77, 38.17], [-3.93, 1.12, 38.17], [-3.93, 1.12, 35.6], [-3.93, 3.77, 35.6], [-3.93, 3.77, 33.04], [-3.93, 1.12, 33.04], [-3.93, 1.13, 30.45], [-3.96, 3.76, 30.46], [-3.85, 3.8, 27.9], [-4.0, 1.09, 27.77]], "largest_force_eV_per_A": 0.079}, "notes_on_the_results": {"warnings": ["The slab of SrO carries a field, by which its levels are put 0.21 eV lower at the interface than in its middle. The values are less sure for that."]}, "run_times": ["structure search with the learned potential PET-MAD and D3 (162 atoms): 360 s on 16 vCPUs (AMD EPYC).", "r²SCAN+rVV10 potentials and edges of a bulk crystal in our DFT code, 2 runs (2 to 3 atoms): 4 to 6 s each on 16 vCPUs (AMD EPYC, Intel Xeon).", "HSE06 band edges of a bulk crystal in our DFT code, 2 runs (2 to 3 atoms): 5 to 6 s each on 16 vCPUs (AMD EPYC, Intel Xeon).", "r²SCAN+rVV10 relaxation of a slab in our DFT code (162 atoms): 1,404 s on 16 vCPUs (Intel Xeon).", "r²SCAN+rVV10 single point of a slab in our DFT code (162 atoms): 572 s on 16 vCPUs (Intel Xeon).", "r²SCAN+rVV10 relaxation of a slab in our DFT code, 2 runs (42 to 120 atoms): 31 to 80 s each on 16 vCPUs (AMD EPYC).", "r²SCAN+rVV10 single point of a slab in our DFT code, 2 runs (42 to 120 atoms): 22 to 27 s each on 16 vCPUs (AMD EPYC)."]}